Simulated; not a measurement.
{"formula": "BaCa6V4O17", "space_group": "R-3m", "property": "infrared spectrum", "method": {"name": "r²SCAN, from the harmonic vibrations at Γ and the Born charges", "program": "dft", "known_error": "In our tests of r²SCAN on 200 measured infrared and Raman lines of 41 crystals, half of the frequencies were within 1.6% and nine in ten within 7%, soft ones worst, but no intensity was compared with a measurement."}, "notes": ["By symmetry, the optical modes are 10A1g + 13Eg, seen in Raman spectra alone; 11A2u + 14Eu, seen in infrared spectra alone; and 3A1u + 3A2g, seen in neither.", "Only a few kinds of bond are examined in naming a mode's motion, so it may also stretch others.", "The lines are at their harmonic, transverse frequencies. Stability away from Γ wasn't calculated. Intensities are areas, averaged over directions and for a mole of the formula as it's written. A relative one has the largest as 100, and is null where symmetry forbids the line. Brackets give the direction of the field that is absorbed. Only the main shares of the kinetic energy are given.", "The remaining notes are on the crystal's structure and ground state.", "In our tests on thirteen oxides of pentavalent V, the gap in r²SCAN was from 13% narrower than the measured one to 30% wider, and more often wider."], "structure": {"cell": {"a": 7.245, "c": 26.159}, "sites": [["Ba", "3a", 0, 0, 0], ["Ca", "18h", 0.1528, 0.8472, 0.4373], ["V", "6c", 0, 0, 0.1353], ["V", "6c", 0, 0, 0.3173], ["O", "3b", 0, 0, 0.5], ["O", "6c", 0, 0, 0.2009], ["O", "6c", 0, 0, 0.3842], ["O", "18h", 0.1256, 0.8744, 0.7074], ["O", "18h", 0.1287, 0.8713, 0.1159]], "relaxed_in": "r²SCAN", "starting_structure": "a guess, made by putting other elements into another crystal's structure, and relaxing or resizing it with learned potentials"}, "values": {"infrared_active_lines": 25, "strongest_line_cm-1": 828, "its_intensity_km_per_mol": 5365, "total_intensity_km_per_mol": 19888, "highest_polar_longitudinal_frequency_cm-1": 947, "lines": [{"frequency_cm-1": 45, "symmetry": "Eu (⊥ c)", "relative_intensity": 3, "raman_active": false, "kinetic_energy": "O 57%, Ba 26%"}, {"frequency_cm-1": 58, "symmetry": "A2g", "relative_intensity": null, "raman_active": false, "kinetic_energy": "O 81%, Ca 19%", "motion": "turns VO₄ groups"}, {"frequency_cm-1": 66, "symmetry": "Eg", "relative_intensity": null, "raman_active": true, "kinetic_energy": "O 50%, Ca 48%"}, {"frequency_cm-1": 69, "symmetry": "A2u (∥ c)", "relative_intensity": 5, "raman_active": false, "kinetic_energy": "Ba 78%, O 17%"}, {"frequency_cm-1": 84, "symmetry": "Eu (⊥ c)", "relative_intensity": 0, "raman_active": false, "kinetic_energy": "Ba 53%, O 30%"}, {"frequency_cm-1": 90, "symmetry": "Eg", "relative_intensity": null, "raman_active": true, "kinetic_energy": "Ca 62%, O 27%"}, {"frequency_cm-1": 114, "symmetry": "A1g", "relative_intensity": null, "raman_active": true, "kinetic_energy": "O 58%, V 32%", "motion": "shifts VO₄ groups"}, {"frequency_cm-1": 120, "symmetry": "A2g", "relative_intensity": null, "raman_active": false, "kinetic_energy": "O 58%, Ca 42%", "motion": "turns VO₄ groups"}, {"frequency_cm-1": 122, "symmetry": "A1u", "relative_intensity": null, "raman_active": false, "kinetic_energy": "O 66%, Ca 34%", "motion": "turns VO₄ groups"}, {"frequency_cm-1": 123, "symmetry": "Eu (⊥ c)", "relative_intensity": 9, "raman_active": false, "kinetic_energy": "Ca 81%"}, {"frequency_cm-1": 138, "symmetry": "A2u (∥ c)", "relative_intensity": 18, "raman_active": false, "kinetic_energy": "Ca 53%, O 26%, V 15%"}, {"frequency_cm-1": 144, "symmetry": "Eu (⊥ c)", "relative_intensity": 16, "raman_active": false, "kinetic_energy": "O 51%, V 32%", "motion": "shifts VO₄ groups"}, {"frequency_cm-1": 148, "symmetry": "Eg", "relative_intensity": null, "raman_active": true, "kinetic_energy": "O 37%, V 34%, Ca 29%", "motion": "shifts VO₄ groups"}, {"frequency_cm-1": 153, "symmetry": "Eg", "relative_intensity": null, "raman_active": true, "kinetic_energy": "V 42%, O 40%, Ca 19%", "motion": "shifts VO₄ groups"}, {"frequency_cm-1": 162, "symmetry": "A1u", "relative_intensity": null, "raman_active": false, "kinetic_energy": "O 70%, Ca 30%", "motion": "turns VO₄ groups"}, {"frequency_cm-1": 183, "symmetry": "A1g", "relative_intensity": null, "raman_active": true, "kinetic_energy": "O 52%, V 44%", "motion": "shifts VO₄ groups"}, {"frequency_cm-1": 191, "symmetry": "A2u (∥ c)", "relative_intensity": 11, "raman_active": false, "kinetic_energy": "O 53%, V 27%, Ca 20%", "motion": "shifts VO₄ groups"}, {"frequency_cm-1": 203, "symmetry": "Eg", "relative_intensity": null, "raman_active": true, "kinetic_energy": "O 73%, Ca 26%", "motion": "turns VO₄ groups"}, {"frequency_cm-1": 216, "symmetry": "Eu (⊥ c)", "relative_intensity": 0, "raman_active": false, "kinetic_energy": "O 94%", "motion": "turns VO₄ groups"}, {"frequency_cm-1": 225, "symmetry": "A1g", "relative_intensity": null, "raman_active": true, "kinetic_energy": "Ca 76%, V 15%"}, {"frequency_cm-1": 240, "symmetry": "Eg", "relative_intensity": null, "raman_active": true, "kinetic_energy": "O 62%, Ca 34%"}, {"frequency_cm-1": 241, "symmetry": "Eu (⊥ c)", "relative_intensity": 6, "raman_active": false, "kinetic_energy": "Ca 74%, O 19%"}, {"frequency_cm-1": 258, "symmetry": "A2u (∥ c)", "relative_intensity": 0, "raman_active": false, "kinetic_energy": "O 64%, Ca 29%"}, {"frequency_cm-1": 286, "symmetry": "Eu (⊥ c)", "relative_intensity": 21, "raman_active": false, "kinetic_energy": "Ca 63%, O 20%, V 17%"}, {"frequency_cm-1": 289, "symmetry": "Eg", "relative_intensity": null, "raman_active": true, "kinetic_energy": "Ca 71%, O 18%"}, {"frequency_cm-1": 290, "symmetry": "A1g", "relative_intensity": null, "raman_active": true, "kinetic_energy": "Ca 91%"}, {"frequency_cm-1": 299, "symmetry": "Eu (⊥ c)", "relative_intensity": 12, "raman_active": false, "kinetic_energy": "O 93%"}, {"frequency_cm-1": 304, "symmetry": "A1u", "relative_intensity": null, "raman_active": false, "kinetic_energy": "O 65%, Ca 35%", "motion": "turns VO₄ groups"}, {"frequency_cm-1": 305, "symmetry": "A2g", "relative_intensity": null, "raman_active": false, "kinetic_energy": "O 61%, Ca 39%", "motion": "turns VO₄ groups"}, {"frequency_cm-1": 307, "symmetry": "A2u (∥ c)", "relative_intensity": 6, "raman_active": false, "kinetic_energy": "O 45%, Ca 44%"}, {"frequency_cm-1": 345, "symmetry": "Eg", "relative_intensity": null, "raman_active": true, "kinetic_energy": "O 96%", "motion": "bends VO₄ groups"}, {"frequency_cm-1": 355, "symmetry": "Eu (⊥ c)", "relative_intensity": 1, "raman_active": false, "kinetic_energy": "O 90%", "motion": "bends VO₄ groups"}, {"frequency_cm-1": 368, "symmetry": "Eu (⊥ c)", "relative_intensity": 1, "raman_active": false, "kinetic_energy": "O 88%", "motion": "bends VO₄ groups"}, {"frequency_cm-1": 371, "symmetry": "Eg", "relative_intensity": null, "raman_active": true, "kinetic_energy": "O 94%", "motion": "bends VO₄ groups"}, {"frequency_cm-1": 375, "symmetry": "A2u (∥ c)", "relative_intensity": 2, "raman_active": false, "kinetic_energy": "O 58%, V 22%, Ca 20%", "motion": "bends VO₄ groups"}, {"frequency_cm-1": 383, "symmetry": "A1g", "relative_intensity": null, "raman_active": true, "kinetic_energy": "O 66%, V 27%", "motion": "bends VO₄ groups"}, {"frequency_cm-1": 396, "symmetry": "Eg", "relative_intensity": null, "raman_active": true, "kinetic_energy": "O 84%", "motion": "bends VO₄ groups"}, {"frequency_cm-1": 397, "symmetry": "A2u (∥ c)", "relative_intensity": 2, "raman_active": false, "kinetic_energy": "O 70%, V 26%", "motion": "bends VO₄ groups"}, {"frequency_cm-1": 400, "symmetry": "Eu (⊥ c)", "relative_intensity": 1, "raman_active": false, "kinetic_energy": "O 89%", "motion": "bends VO₄ groups"}, {"frequency_cm-1": 420, "symmetry": "Eu (⊥ c)", "relative_intensity": 20, "raman_active": false, "kinetic_energy": "O 92%", "motion": "bends VO₄ groups"}, {"frequency_cm-1": 433, "symmetry": "A1g", "relative_intensity": null, "raman_active": true, "kinetic_energy": "O 73%, V 18%", "motion": "bends VO₄ groups"}, {"frequency_cm-1": 441, "symmetry": "Eg", "relative_intensity": null, "raman_active": true, "kinetic_energy": "O 88%", "motion": "bends VO₄ groups"}, {"frequency_cm-1": 775, "symmetry": "A2u (∥ c)", "relative_intensity": 70, "raman_active": false, "kinetic_energy": "O 71%, V 29%", "motion": "stretches V–O antisymmetrically"}, {"frequency_cm-1": 783, "symmetry": "A1g", "relative_intensity": null, "raman_active": true, "kinetic_energy": "O 72%, V 27%", "motion": "stretches V–O antisymmetrically"}, {"frequency_cm-1": 828, "symmetry": "Eu (⊥ c)", "relative_intensity": 100, "raman_active": false, "kinetic_energy": "O 66%, V 33%", "motion": "stretches V–O antisymmetrically"}, {"frequency_cm-1": 828, "symmetry": "Eg", "relative_intensity": null, "raman_active": true, "kinetic_energy": "O 66%, V 34%", "motion": "stretches V–O antisymmetrically"}, {"frequency_cm-1": 837, "symmetry": "A1g", "relative_intensity": null, "raman_active": true, "kinetic_energy": "O 72%, V 28%", "motion": "stretches V–O antisymmetrically"}, {"frequency_cm-1": 856, "symmetry": "A2u (∥ c)", "relative_intensity": 8, "raman_active": false, "kinetic_energy": "O 94%", "motion": "stretches V–O"}, {"frequency_cm-1": 864, "symmetry": "A1g", "relative_intensity": null, "raman_active": true, "kinetic_energy": "O 94%", "motion": "stretches V–O"}, {"frequency_cm-1": 875, "symmetry": "A2u (∥ c)", "relative_intensity": 0, "raman_active": false, "kinetic_energy": "O 85%", "motion": "stretches V–O"}, {"frequency_cm-1": 879, "symmetry": "Eg", "relative_intensity": null, "raman_active": true, "kinetic_energy": "O 67%, V 33%", "motion": "stretches V–O antisymmetrically"}, {"frequency_cm-1": 884, "symmetry": "Eu (⊥ c)", "relative_intensity": 54, "raman_active": false, "kinetic_energy": "O 68%, V 32%", "motion": "stretches V–O antisymmetrically"}, {"frequency_cm-1": 905, "symmetry": "A1g", "relative_intensity": null, "raman_active": true, "kinetic_energy": "O 97%", "motion": "stretches V–O"}, {"frequency_cm-1": 919, "symmetry": "A2u (∥ c)", "relative_intensity": 2, "raman_active": false, "kinetic_energy": "O 85%", "motion": "stretches V–O"}]}, "ground_state": {"method": "r²SCAN", "program": "dft", "energy_above_hull_meV_per_atom": 0, "magnetic_order": "none"}, "notes_on_the_results": {"notes": ["The Born charges, as means over directions and each element's atoms, are 3.04 for Ba, 2.56 for Ca, 3.37 for V and −1.87 for O. A line's dipole needn't follow from the mean Born charges, since their principal values run from −3.84 to −0.97 for O."]}, "run_times": {"this_property": ["r²SCAN DFPT Γ-point phonons, permittivity and Born charges with their ground state (28 atoms, 49 k-points, further k-points of its own for the field's response): 70 s on 16 vCPUs (AMD EPYC)."]}}